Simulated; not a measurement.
{"formula": "Sr3AgPtO6", "space_group": "R-3c", "property": "orbital make-up of the electronic states", "method": {"name": "r²SCAN, with Löwdin's projections of the states", "program": "our DFT code", "known_error": "In our tests on 61 crystals, our DFT code and VASP agreed within 0.05 eV on a centre and 1 point on a share nine times in ten, but another choice of orbitals often changes a share by 10 to 60% of itself, and typically moves a centre by 0.1 eV, or by 0.3 for an early metal's d and 0.7 for a metal's p."}, "notes": ["Our DFT code projects the states on free atoms' orbitals, made orthogonal by Löwdin's method, and our own script averages over energy, so counts and shares are approximate.", "A shell's centre is the mean energy of the middle 80% of its filled states, over all its element's atoms, and its marks are the means around their 10% and 90% points. Its count includes its share of the bonds, so a formally empty shell has one too.", "What a shell has below the lowest energy that is counted, as in the 2s bands of N, O and F, is left out, so its count can be short.", "Energies are from the Fermi level, and states are counted down to −12 eV. A shell may have gaps between its marks, so its centre is a mean and needn't be a level. Weight in a distant band can pull a mark far out, and the centre too.", "Densities of states are of both spins, and are converged to about 5%, except beside narrow peaks and in dips. Those at the Fermi level are averaged over about 0.1 eV, so beside a steep edge they take in its tail.", "The rest of the states lies in shells that aren't named, such as most elements' outer s, or in no orbital, as between the atoms. Most metals' empty p shells aren't projected on, so their neighbours' counts and shares take in part of that weight.", "The empty d shell of Sr is projected on for the shares, and not for the counts.", "The d shell of Sr is wide enough to take in part of the neighbours' states, so its weight at the Fermi level can be too high.", "These states are calculated without spin–orbit coupling, which would split Pt 5d.", "The remaining notes are on the crystal's structure and ground state.", "Without a U, r²SCAN can turn an insulating oxide or halide with moments into a metal.", "r²SCAN can give a metal moments that are too large, or that the real one lacks, and can choose the wrong order."], "caution": "The crystal's structure or ground state is in some doubt; see the notes after the results.", "structure": {"cell": {"a": 9.561, "c": 11.875}, "sites": [["Ag", "6a", 0, 0, 0.25], ["Sr", "18e", 0.3589, 0, 0.25], ["Pt", "6b", 0, 0, 0], ["O", "36f", 0.0213, 0.1794, 0.3998]], "relaxed_in": "r²SCAN", "starting_structure": "a guess, made by putting other elements into another crystal's structure, and relaxing or resizing it with learned potentials"}, "values": {"filled_shells": {"Ag 4d": {"electrons_per_atom": 9.7, "centre_eV": -2.88, "lower_mark_eV": -4.2, "upper_mark_eV": -0.9}, "Pt 5d": {"electrons_per_atom": 7.5, "centre_eV": -4.33, "lower_mark_eV": -6.0, "upper_mark_eV": -0.5}, "O 2p": {"electrons_per_atom": 5.1, "centre_eV": -2.79, "lower_mark_eV": -5.6, "upper_mark_eV": -0.8}}, "states_at_the_fermi_level_per_eV_per_atom": 0.34, "mean_states_per_eV_per_atom_in_ranges_from_the_fermi_level": {"−1.5 to 0 eV": 0.67, "−0.3 to 0 eV": 0.54, "0 to 0.3 eV": 0.29, "0 to 1.5 eV": 0.06}, "shares_at_the_fermi_level_percent": {"O 2p": 57, "Pt 5d": 19, "Ag 4d": 18, "Sr 4d": 3, "the rest": 3}, "states_at_the_fermi_level_per_eV_per_atom_of_its_element": {"Ag 4d": 0.7, "Sr 4d": 0.034, "Pt 5d": 0.73, "O 2p": 0.36}}, "ground_state": {"method": "r²SCAN", "program": "our DFT code", "energy_above_hull_meV_per_atom": 0, "magnetic_order": "antiferromagnetic", "kind_of_order_is_decided_in_this_method": false}, "notes_on_the_results": {"notes": ["Within 1.5 eV of the Fermi level the density of states, per eV and atom and averaged over about 0.1 eV, is highest (1.10) at the lower end of that range. Within 1.5 eV of the Fermi level it is lowest (0.000) at the upper end of that range.", "The remaining notes are on the crystal's structure and ground state.", "The magnetic order is undecided, since the lowest states are too close to rank with confidence.", "The ground state's Fermi level lies about 0.3 eV below a gap of about 2.5 eV, with 4 holes between them for every 44 atoms.", "Spin–orbit coupling takes the ground state's density of states at the Fermi level from 0.34 to 0.44 per eV per atom.", "The moments vanish in a run with spin–orbit coupling, so the magnetic order that is given may exist only without it."]}, "run_times": {"this_property": ["Our DFT code, r²SCAN single point with density of states, 2 runs (44 atoms, 96 k-points, 490-point k-mesh for the density of states, spin-polarised): 4.3 to 5.3 min each on 16 vCPUs (AMD EPYC).", "Of these, the runs added for the analysis of the shells (methods run: r²SCAN) used 69 vCPU-minutes.", "Of these, the runs added for the analysis of the Fermi level (methods run: r²SCAN) used 85 vCPU-minutes.", "A calculation may also rest on runs that weren't added for it."]}}